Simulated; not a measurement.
{"series": "Ordered monolayers: R = 12,12,12-trifluorododecyl; bare NiAl(110); 3.46 molecules per nm²", "what_changes": "the head", "about": "These values are gathered from the members' own records, and the series may have further members that aren't given here. A pair of members is compared in the methods that have both. The methods disagree on it if two put it in opposite orders, each by more than any stated margin, and it's otherwise too close to tell if one is within that margin. Signs are counted likewise. A percentage is null where the mean size is within the margin. Agreement between methods doesn't show that they're right.", "quantities": [{"quantity": "the energy of the equation, per molecule, in eV", "methods_and_checks": ["Plane-wave PAW DFT in VASP 6.6.1, at 0 K with no vibrations. rev-vdW-DF2 relaxed the structures, and r²SCAN+rVV10, optB88-vdW and BEEF-vdW are single points on those. These calculations missed our marks against measured monolayers, as their changes of work function are off by 69 to 87%, mostly too negative, and their energies are unchecked. A second, harder search of 55 random layers found a packing over 0.1 eV lower for 3 of them, by up to 0.3 eV (16%). It moved their changes of work function, which depend strongly on the packing, by about 0.14 eV (12%) on average, and by up to 1.6 eV."], "members": [{"member": "R–COOH → RCOO* + ½ H₂", "rev-vdW-DF2": -2.46, "r²SCAN+rVV10": -2.48, "optB88-vdW": -3.02, "BEEF-vdW": -2.24}, {"member": "R–PO(OH)₂ → RPO₃H* + ½ H₂", "rev-vdW-DF2": -3.23, "r²SCAN+rVV10": -3.27, "optB88-vdW": -3.82, "BEEF-vdW": -2.93}, {"member": "R–SH → RS* + ½ H₂", "rev-vdW-DF2": -2.18, "r²SCAN+rVV10": -2.26, "optB88-vdW": -2.58, "BEEF-vdW": -1.76}], "agreement": {"margin": 0.1, "all methods": {"on_each_member's_sign": {"agree": 3, "disagree": 0}, "on_each_pair's_order": {"agree": 3, "disagree": 0}}, "r²SCAN+rVV10 against rev-vdW-DF2": {"on_each_member's_sign": {"agree": 3, "disagree": 0}, "on_each_pair's_order": {"agree": 3, "disagree": 0}, "mean_difference": -0.0467, "mean_absolute_difference_as_percent_of_the_mean_size": 1.8, "mean_absolute_difference_in_changes_between_members_as_percent_of_their_mean_size": 5.7}, "optB88-vdW against rev-vdW-DF2": {"on_each_member's_sign": {"agree": 3, "disagree": 0}, "on_each_pair's_order": {"agree": 3, "disagree": 0}, "mean_difference": -0.517, "mean_absolute_difference_as_percent_of_the_mean_size": 19.7, "mean_absolute_difference_in_changes_between_members_as_percent_of_their_mean_size": 18.1}, "BEEF-vdW against rev-vdW-DF2": {"on_each_member's_sign": {"agree": 3, "disagree": 0}, "on_each_pair's_order": {"agree": 3, "disagree": 0}, "mean_difference": 0.313, "mean_absolute_difference_as_percent_of_the_mean_size": 11.9, "mean_absolute_difference_in_changes_between_members_as_percent_of_their_mean_size": 19.0}}}, {"quantity": "the change of work function, in eV", "methods_and_checks": ["Plane-wave PAW DFT in VASP 6.6.1, at 0 K with no vibrations. rev-vdW-DF2 relaxed the structures, and r²SCAN+rVV10, optB88-vdW and BEEF-vdW are single points on those. These calculations missed our marks against measured monolayers, as their changes of work function are off by 69 to 87%, mostly too negative, and their energies are unchecked. A second, harder search of 55 random layers found a packing over 0.1 eV lower for 3 of them, by up to 0.3 eV (16%). It moved their changes of work function, which depend strongly on the packing, by about 0.14 eV (12%) on average, and by up to 1.6 eV."], "members": [{"member": "R–COOH → RCOO* + ½ H₂", "rev-vdW-DF2": -0.95, "r²SCAN+rVV10": -1.08, "optB88-vdW": -0.93, "BEEF-vdW": -0.88}, {"member": "R–PO(OH)₂ → RPO₃H* + ½ H₂", "rev-vdW-DF2": -0.55, "r²SCAN+rVV10": -0.64, "optB88-vdW": -0.54, "BEEF-vdW": -0.48}, {"member": "R–SH → RS* + ½ H₂", "rev-vdW-DF2": 0.34, "r²SCAN+rVV10": 0.25, "optB88-vdW": 0.38, "BEEF-vdW": 0.44}], "agreement": {"margin": 0.3, "all methods": {"on_each_member's_sign": {"agree": 2, "disagree": 0, "too_close_to_tell": 1}, "on_each_pair's_order": {"agree": 3, "disagree": 0}}, "r²SCAN+rVV10 against rev-vdW-DF2": {"on_each_member's_sign": {"agree": 2, "disagree": 0, "too_close_to_tell": 1}, "on_each_pair's_order": {"agree": 3, "disagree": 0}, "mean_difference": -0.103, "mean_absolute_difference_as_percent_of_the_mean_size": 16.8, "mean_absolute_difference_in_changes_between_members_as_percent_of_their_mean_size": 3.1}, "optB88-vdW against rev-vdW-DF2": {"on_each_member's_sign": {"agree": 3, "disagree": 0}, "on_each_pair's_order": {"agree": 3, "disagree": 0}, "mean_difference": 0.0233, "mean_absolute_difference_as_percent_of_the_mean_size": 3.8, "mean_absolute_difference_in_changes_between_members_as_percent_of_their_mean_size": 2.3}, "BEEF-vdW against rev-vdW-DF2": {"on_each_member's_sign": {"agree": 3, "disagree": 0}, "on_each_pair's_order": {"agree": 3, "disagree": 0}, "mean_difference": 0.08, "mean_absolute_difference_as_percent_of_the_mean_size": 13.0, "mean_absolute_difference_in_changes_between_members_as_percent_of_their_mean_size": 2.3}}}]}